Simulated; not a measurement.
{"property": "local vibrational modes of a defect", "host": "rock-salt MgO", "formula": "MgO", "defect": "B on a site of Mg paired with F on a site of O", "symbol": "B_Mg–F_O", "charge": "+2", "space_group_of_the_host": "Fm-3m", "series": ["Local modes of B on a site of Mg paired with another defect, in rock-salt MgO", "Local modes of B_Mg–F_O in rock-salt MgO, by charge", "Local modes of B_Mg–F_O(+2) across hosts"], "method": "Every value is calculated by DFT, and not measured, in the plane-wave PAW program VASP 6.6.1, and is in the meta-GGA r²SCAN unless it's under another method's name. The cell has 78 sites, on the lattice of r²SCAN in our DFT code, with one mean-value k-point, a cutoff of 500 eV and the PAW files B_GW, F_GW_new, Mg and O_GW_new. Its charge has a uniform background, and its forces no correction for that. Each run began with a rough one in PBEsol, from neutral atoms, whose mismatch in charge can set off a BRMIX warning there. The form and spin that it starts from were the lowest at this charge in HSE06, in a search of many sites, shapes and spins in our DFT code, on an earlier build, in which this charge is stable for some Fermi levels. That leaves out states whose carrier spreads into the host's bands. Such a search misses a lower form in about 4% of cases. r²SCAN relaxed that start, and moved each light atom (B#1 and F#2) by ±0.02 Å along three axes. The other force constants began as the perfect supercell's in r²SCAN, with guessed springs for new bonds. Those that a local mode needs were then calculated, by further moves along it, until at least 95% of it lay along calculated moves. That analysis is by our own code. To compare methods, the screened hybrid HSE06 and the GGAs PBEsol and RPBE were each set to relax the defect in that cell, and to move it there along the highest of those modes, up to three (only the highest of a degenerate set), allowing for a small change in their shape. All keep that one lattice. Each method's own would change its values. There is no dispersion term, spin–orbit coupling, temperature or zero-point expansion of the lattice.", "lab_check": "For modes of heavier atoms, r²SCAN passed a check against 45 measured lines in semiconductors, with none in an oxide. It found no mode for one. Its harmonic values of the rest were 2.0% off on average and 9% at worst, and its changes between defects in one host were 8% off, with the right sign in 269 of the 270 that were over 3%. HSE06 was about 2% off, and PBEsol and RPBE 3 to 4% too low. Over both H and heavier atoms, 45 isotope shifts were 4.6% off. Most of the measured lines were read in abstracts, reviews and tables, and no mode in a gap of the host's bands was among them.", "known_error": "In 95 defects in oxides, nitrides and other crystals with wide gaps, a cell of about twice this size changed local modes by 0.5% on average and 2.6% at most, but for one that relaxed otherwise. A 2×2×2 k-mesh changed those of about 120 defects by 0.2% on average and 3% at most. Harder PAW files at 950 eV changed 115 defects' modes by 0.5% on average and 7% at most. Moving every atom changed three defects' by at most 0.2%. A mode near a band's edge can count as local in one cell and not in another, and one can be missed if it's weakly localised, above all in a gap, or if it lies mostly on a displaced neighbour. Under 1,000 cm⁻¹ HSE06's values, which come from its forces, are now and then rough. ", "definitions": "A local mode here lies outside the perfect crystal's phonon bands (over 1% above their top, or in a gap and 2.5% clear of them), and has at least 30% of its kinetic energy on the light atoms and their neighbours. The defect's other atoms may have modes of their own, which are given apart, and only where they were calculated and lie over 2% above the bands. The point group is that of the atoms within about 3 Å of the defect, to 0.05 Å. Modes that it makes degenerate are given as one, at their mean, since the cell's shape and its k-points can split them, and can lower the point group too. Wavenumbers are harmonic unless they're called anharmonic, and are for each element's commonest isotope. Whether a mode shows in infrared absorption or Raman scattering isn't calculated. A light atom's force constants and own wavenumbers are with every other atom held, along its three principal axes, and aren't lines of a spectrum. Its quartiles are those of the wavenumbers among which its kinetic energy along that axis is shared once all atoms move. Inside the host's bands these are rough, since they rest mostly on the perfect crystal's force constants, and are no sharp lines. A small v is a vacancy.", "structure_in_r²SCAN": {"shape": "One B lies 0.91 Å from a 6-fold site of Mg, with 3 O at 1.40 to 1.41 Å and 3 Mg at 2.43 to 2.44 Å. One F lies on a 6-fold site of O, with 5 Mg at 2.06 to 2.19 Å. Those two atoms are 2.86 Å apart.", "point_group": "Cs", "atoms_Å": {"B#1": "0.000 0.000 0.000", "F#2": "0.518 0.517 -2.768", "O#3": "0.438 0.436 1.258", "O#4": "0.453 -1.242 -0.483", "O#5": "-1.239 0.456 -0.484", "Mg#6": "0.531 0.530 -4.830", "Mg#7": "0.513 -1.615 -2.675", "Mg#8": "-1.618 0.520 -2.674", "Mg#9": "2.696 0.527 -2.586", "Mg#10": "0.530 2.704 -2.584", "Mg#11": "0.541 -1.679 1.677", "Mg#12": "-1.676 -1.681 -0.548", "Mg#13": "-1.685 0.544 1.676"}, "largest_force_left_eV/Å": 0.003}, "electrons_in_r²SCAN": {"net_spin_μB": 0, "least_gap_within_one_spin_at_the_k_point_eV": 5.89, "energies_of_other_net_spins_above_it_unrelaxed_eV": {"2 μB": 5.93}}, "top_of_the_host's_phonon_bands_in_r²SCAN": "703 cm⁻¹, from the force constants of a perfect cell of 160 sites. Those lack the long-range field of the longest longitudinal optical waves, which may lie higher, or in a gap. Without that field a gap among the optical bands can also close, and a mode in it then isn't listed.", "local_modes": [{"r²SCAN_wavenumber_cm⁻¹": 1167, "degeneracy": 1, "lies": "66% above the host's phonon bands", "shares_of_its_kinetic_energy": {"B#1": 0.74, "O#3": 0.15, "O#5": 0.04, "O#4": 0.04}, "moves_for_a_longest_of_1": {"B#1": "-0.39 -0.37 -0.84", "O#3": "0.13 0.13 0.32", "O#4": "-0.02 0.14 0.12", "O#5": "0.15 -0.02 0.12"}, "changes_of_bonds_with_those_moves": {"B#1–O#3": 1.37, "B#1–O#5": -0.69, "B#1–O#4": -0.67, "B#1–Mg#11": 0.43, "B#1–Mg#12": -0.75, "B#1–Mg#13": 0.42}, "direction_of_B#1's_move": "22° from a ⟨111⟩ direction", "isotopes_in_r²SCAN": [{"change": "¹⁰B in place of ¹¹B at B#1", "wavenumber_cm⁻¹": 1209, "shift_cm⁻¹": 42.6}, {"change": "¹⁸O in place of ¹⁶O at O#3", "wavenumber_cm⁻¹": 1157, "shift_cm⁻¹": -9.3}], "by_method_cm⁻¹": {"r²SCAN": 1167, "HSE06": 1198, "PBEsol": 1156, "RPBE": 1145}, "methods'_range_as_%_of_their_mean": 4.5}, {"r²SCAN_wavenumber_cm⁻¹": 1146, "degeneracy": 1, "lies": "63% above the host's phonon bands", "shares_of_its_kinetic_energy": {"B#1": 0.74, "O#4": 0.11, "O#5": 0.11}, "moves_for_a_longest_of_1": {"B#1": "-0.70 0.71 0.01", "O#3": "0.06 -0.06 0.00", "O#4": "0.15 -0.27 -0.10", "O#5": "0.27 -0.15 0.10"}, "changes_of_bonds_with_those_moves": {"B#1–O#5": -1.17, "B#1–O#4": 1.18, "B#1–Mg#11": 0.68, "B#1–Mg#13": -0.68}, "direction_of_B#1's_move": "1° from a ⟨110⟩ direction", "isotopes_in_r²SCAN": [{"change": "¹⁰B in place of ¹¹B at B#1", "wavenumber_cm⁻¹": 1187, "shift_cm⁻¹": 41.4}], "by_method_cm⁻¹": {"r²SCAN": 1146, "HSE06": 1180, "PBEsol": 1135, "RPBE": 1123}, "methods'_range_as_%_of_their_mean": 5.0}, {"r²SCAN_wavenumber_cm⁻¹": 864, "degeneracy": 1, "lies": "23% above the host's phonon bands", "motion": "It's mostly a motion of other atoms, with under a tenth of its kinetic energy on B#1 and F#2.", "shares_of_its_kinetic_energy": {"O#4": 0.32, "O#5": 0.32, "O#3": 0.29, "B#1": 0.04}, "moves_for_a_longest_of_1": {"B#1": "0.26 0.26 -0.22", "O#3": "0.31 0.31 0.85", "O#4": "0.35 -0.87 -0.35", "O#5": "-0.86 0.36 -0.35"}, "changes_of_bonds_with_those_moves": {"B#1–O#3": 1.0, "B#1–O#5": 1.07, "B#1–O#4": 1.07, "B#1–Mg#11": 0.24, "B#1–Mg#12": 0.28, "B#1–Mg#13": 0.24}, "isotopes_in_r²SCAN": [{"change": "¹⁰B in place of ¹¹B at B#1", "wavenumber_cm⁻¹": 866, "shift_cm⁻¹": 2.2}], "by_method_cm⁻¹": {"r²SCAN": 864, "HSE06": 883, "PBEsol": 846, "RPBE": 844}, "methods'_range_as_%_of_their_mean": 4.5}, {"r²SCAN_wavenumber_cm⁻¹": 759, "degeneracy": 1, "lies": "8% above the host's phonon bands", "shares_of_its_kinetic_energy": {"B#1": 0.58, "O#3": 0.08, "O#5": 0.08, "O#4": 0.08}, "moves_for_a_longest_of_1": {"B#1": "0.59 0.59 -0.55", "O#3": "-0.22 -0.22 0.03", "O#4": "-0.22 -0.06 0.21", "O#5": "-0.06 -0.22 0.21", "Mg#11": "0.07 -0.06 0.06", "Mg#12": "-0.06 -0.06 -0.07", "Mg#13": "-0.06 0.08 0.06"}, "changes_of_bonds_with_those_moves": {"B#1–Mg#11": 0.75, "B#1–Mg#12": 0.79, "B#1–Mg#13": 0.76}, "direction_of_B#1's_move": "2° from a ⟨111⟩ direction", "isotopes_in_r²SCAN": [{"change": "¹⁰B in place of ¹¹B at B#1", "wavenumber_cm⁻¹": 781, "shift_cm⁻¹": 21.7}]}], "light_atoms_in_r²SCAN": [{"atom": "B#1", "neighbours_Å": {"O#3": 1.402, "O#5": 1.407, "O#4": 1.407, "Mg#11": 2.434, "Mg#12": 2.436, "Mg#13": 2.438}, "principal_axes": [{"axis": "0.38 0.37 0.85", "force_constant_eV/Å²": 42.6, "own_wavenumber_cm⁻¹": 1026, "quartiles_cm⁻¹": [680, 1170, 1170]}, {"axis": "0.70 -0.71 -0.01", "force_constant_eV/Å²": 40.8, "own_wavenumber_cm⁻¹": 1003, "quartiles_cm⁻¹": [650, 1150, 1150]}, {"axis": "0.60 0.60 -0.53", "force_constant_eV/Å²": 17.5, "own_wavenumber_cm⁻¹": 657, "quartiles_cm⁻¹": [470, 760, 760]}]}, {"atom": "F#2", "neighbours_Å": {"Mg#6": 2.063, "Mg#7": 2.134, "Mg#8": 2.139, "Mg#9": 2.186, "Mg#10": 2.194}, "principal_axes": [{"axis": "-0.15 -0.14 0.98", "force_constant_eV/Å²": 7.34, "own_wavenumber_cm⁻¹": 324, "quartiles_cm⁻¹": [280, 320, 340]}, {"axis": "0.75 -0.66 0.02", "force_constant_eV/Å²": 6.27, "own_wavenumber_cm⁻¹": 300, "quartiles_cm⁻¹": [270, 290, 290]}, {"axis": "-0.64 -0.74 -0.21", "force_constant_eV/Å²": 6.11, "own_wavenumber_cm⁻¹": 296, "quartiles_cm⁻¹": [260, 270, 290]}]}], "bonds_by_method_Å": {"mean from B#1 to O#3, O#5 and O#4": {"r²SCAN": 1.405, "HSE06": 1.399, "PBEsol": 1.411, "RPBE": 1.415}, "mean from F#2 to Mg#6, Mg#7 and Mg#8": {"r²SCAN": 2.112, "HSE06": 2.114, "PBEsol": 2.115, "RPBE": 2.121}}, "host_crystal": {"primitive_cell_Å": ["2.1019 -2.1019 0.0000", "-2.1019 0.0000 -2.1019", "2.1019 2.1019 0.0000"], "supercell_matrices": {"78 sites": [[-1, 3, 1], [1, 3, 4], [4, 3, 2]]}}, "run_times": ["r²SCAN relaxation, force constants and local modes, in VASP, in the small cell (78 atoms): 2,248 s on 16 vCPUs (AMD EPYC).", "HSE06 relaxation and displacements, in VASP, in the small cell (78 atoms): 1,055 s on 32 vCPUs (AMD EPYC).", "PBEsol relaxation and displacements, in VASP, in the small cell (78 atoms): 154 s on 16 vCPUs (Intel Xeon).", "RPBE relaxation and displacements, in VASP, in the small cell (78 atoms): 198 s on 16 vCPUs (AMD EPYC).", "r²SCAN single point at another spin, in VASP, in the small cell (78 atoms): 116 s on 16 vCPUs (Intel Xeon)."]}